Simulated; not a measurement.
{"material": "C2/m Ni₃Sn₄(001) on I-42d MgGeAs₂(001)", "family": "metals on semiconductors and insulators", "design": {"substrate": "MgGeAs2", "film": "Ni3Sn4", "fit": 1}, "method": "One abrupt interface between two stoichiometric slabs in vacuum, at 0 K, with the film strained to the substrate. Indices are on the axes of each space group's standard setting. Each crystal was relaxed beforehand in r²SCAN+rVV10 in VASP. The learned potential PET-MAD ranked its faces and endings, and with D3 chose the arrangement, and but for magnetic metals and some other magnets set the film's thinning and inner displacements and each slab's far face, which DFT holds as they are. r²SCAN+rVV10 in our DFT code (PAW, 480 eV, dipole correction) relaxed up to 6 Å on each side of the interface, and the same atoms of each slab alone, for up to three pairs of endings. The values are those of the pair with the highest work of separation less the cost of its two cuts, which is the potential's less what the bare slabs gain in DFT. Band edges are those of the unstrained bulk crystals in HSE06, plus any spin–orbit shift from r²SCAN in VASP, lined up by the atoms' potentials in each slab's middle, and followed to the interface along any field there.", "check_against_measurements": {"summary": "The barriers were compared with published measurements on 249 pairs, whatever face was measured and with a pair's two barriers related by its measured gap, and were 0.45 eV off for electrons and 0.53 for holes (root mean square), with the largest misses on wide gaps. Their differences between two substrates under one metal beat predicting none, though for electrons only narrowly without the gaps of over 5 eV, but those between two metals on one substrate didn't: they were 0.44 eV off against 0.38, though 70% of those measured at 0.2 eV or more had the right sign. The works were compared with those of 62 pairs, mostly from liquid drops on ceramics or glass and then raised by 28% (the median by which the solid metals' calculated surface energies exceed their liquids' measured surface tensions), and were 0.76 J/m² too high on average, most of all on nitrides, SiC and diamond, and their differences were worse than predicting none (1.04 against 0.54 J/m²). The dipole is unchecked. Where two metals' barriers were calculated to differ by 0.65 eV or more, the measured difference was typically a third of that, so a ranking of metals is the calculation's, and may not hold in real contacts. The 25 electron barriers that were calculated at 0.6 eV or less, with 1.5 eV or more for holes, were 0.5 eV too low on average. About a fifth of the library was added after this comparison: most of its magnets, ordered alloys and semimetals, every crystal of over 24 atoms, and those with Pr, Nd or a noble gas. Eleven electron barriers with those metals, seven of them Cr's, were then 0.77 eV off, or 0.43 without Cr on BN, which was 2.2 eV too low. Three more were stopped unfinished.", "properties": {"electron barrier": {"bar": "missed, with an error in a change of substrate of 0.63 eV, against a bar of 0.40 and 1.31 for predicting no change", "least_change_taken_as_resolved": "0.65 eV"}, "hole barrier": {"bar": "missed, with an error in a change of substrate of 0.80 eV, against a bar of 0.40 and 1.71 for predicting no change", "least_change_taken_as_resolved": "0.8 eV"}}, "failed": {"a barrier's change between two metals on one substrate": "an error of 0.44 eV, against a bar of 0.40 and 0.38 for predicting no change", "work of separation": "an error in a change of 1.04 J/m², against a bar of 0.45 and 0.54 for predicting no change"}}, "known_limit": "Against measurements of liquid metals on crystals with a gap, this method's works of separation did worse than predicting no change. They are those of ideal, clean faces, and can be many times the measured ones, above all on diamond, SiC and nitrides. Our DFT code often warns that a k-mesh, which is shifted off Γ, lacks the crystal's symmetry. For 107 bulk crystals with that warning, the HSE06 gaps were within 0.1 eV of VASP's. Its effect on the slabs is untested.", "warnings": ["Nothing tests how far the two crystals would react in time, or whether this interface could be grown. Other faces, endings or oxygen contents can give very different values."], "caution": "Some of these results are doubtful; see the notes after them.", "substrate": {"formula": "MgGeAs2", "space_group": "I-42d", "lattice_lengths_A": [5.944, 5.944, 11.071], "face": "(001)", "cells_in_the_ending": 1, "outer_planes_before_relaxing": "As, MgGe at 1.4 Å, As₂ at 2.8 Å (the cut goes through a plane of As₂, and leaves it partly filled, with As)", "on_the_relaxed_bare_face": "each element's outermost atom lies at a depth of 0.0 Å for As, 1.2 Å for Mg and 1.6 Å for Ge", "hse06_gap_eV": 1.51, "r2scan_rvv10_gap_without_spin_orbit_coupling_eV": 1.25, "spin_orbit_coupling_included": true, "bare_ionisation_energy_eV": 5.06, "bare_electron_affinity_eV": 3.55}, "film": {"formula": "Ni3Sn4", "space_group": "C2/m", "lattice_lengths_A": [12.135, 4.041, 5.201], "face": "(001)", "cells_in_the_ending": 1, "outer_planes_before_relaxing": "NiSn, Sn at 0.7 Å, Ni at 1.7 Å, Sn at 2.6 Å", "on_the_relaxed_bare_face": "each element's outermost atom lies at a depth of 0.0 Å for Sn and 0.1 Å for Ni", "note": "The lattice lengths are the unstrained crystal's, and the bare levels the strained film's.", "bare_work_function_eV": 4.44}, "fit": "3 cells of Ni₃Sn₄(001) on 2 of MgGeAs₂(001), with [130] along [110], in 70.7 Å² and 127 atoms; the film is strained by −1.9% and −2.0% in the plane and +2.0% along its normal", "values": {"electron_barrier_eV": 1.03, "hole_barrier_eV": 0.48, "work_of_separation_J_per_m2": 1.48, "shortest_distance_across_A": 2.27, "interface_dipole_eV": -0.14}, "standard_errors": {}, "definitions": {"electron_barrier_eV": "The substrate's conduction edge less the Fermi level.", "hole_barrier_eV": "The Fermi level less the substrate's valence edge.", "work_of_separation_J_per_m2": "The energy to part the interface into two relaxed slabs, with the film still strained.", "shortest_distance_across_A": "The shortest distance between an atom of the substrate and one of the film.", "interface_dipole_eV": "How far joining raises the film's levels against the substrate's, from where a common vacuum level puts them."}, "search": ["the learned potential PET-MAD, with D3's dispersion, relaxed 64 placings, and has a work of separation of 1.56 J/m² for this one", "MgGeAs₂ ends, before relaxing and in one cell of its face, in As, MgGe at 1.4 Å, As₂ at 2.8 Å (the cut goes through a plane of As₂, and leaves it partly filled, with As)", "Ni₃Sn₄ ends, before relaxing and in one cell of its face, in NiSn, Sn at 0.7 Å, Ni at 1.7 Å, Sn at 2.6 Å"], "other_endings": [], "bonding": "shortest distance across 2.27 Å (Ni–As, the film's atom first); contacts within 1.17 times their covalent radii and 0.7 Å of both atoms' shortest: Ni–As 2.8 per nm² at 2.27–2.37 Å, Ni–Ge 2.8 per nm² at 2.42–2.45 Å, Sn–As 4.2 per nm² at 2.65–2.72 Å, Sn–Mg 2.8 per nm² at 2.87–2.93 Å", "structure": {"cell_A": [[5.944, 5.944, 0.0], [-5.944, 5.944, 0.0], [0.0, 0.0, 50.4]], "symbols": "As Mg Ge As As Mg Ge As As Mg Ge As As Mg Ge As As Mg Ge As As Mg Ge As As Mg Ge As As Mg Ge As As Mg Ge As As Mg Ge As As Mg Ge As As Mg Ge As As Mg Ge As As Mg Ge As As Mg Ge As As Mg Ge As Ni Sn Sn Ni Sn Sn Ni Ni Sn Sn Ni Sn Sn Ni Ni Sn Sn Ni Sn Sn Ni Ni Sn Sn Ni Sn Sn Ni Ni Sn Sn Ni Sn Sn Ni Ni Sn Sn Ni Sn Sn Ni Ni Sn Sn Ni Sn Sn Ni Ni Sn Sn Ni Sn Sn Ni Ni Sn Sn Ni Sn Sn Ni", "substrate_atoms": 64, "positions_from_the_learned_potential_A": [[3.68, 4.07, 6.85], [-0.21, 3.31, 8.19], [-2.63, 5.51, 8.56], [1.44, 4.6, 9.74], [-1.4, 7.3, 9.63], [-2.97, 8.87, 11.07], [0.0, 0.03, 11.14], [1.34, 1.49, 12.5], [-1.34, 10.4, 12.5], [-2.97, 5.94, 13.88], [0.0, 2.97, 13.88], [-1.49, 7.58, 15.27], [1.49, 4.31, 15.27], [0.0, 0.0, 16.65], [2.97, 2.97, 16.65], [4.31, 4.46, 18.04], [-4.31, 7.43, 18.04], [0.0, 2.97, 19.42], [-2.97, 5.94, 19.42], [1.49, 4.61, 20.8], [-1.49, 7.28, 20.8], [2.97, 2.97, 22.19], [0.0, 0.0, 22.19], [1.34, 1.51, 23.55], [-1.31, 10.39, 23.59], [-2.96, 6.05, 24.98], [-0.02, 2.95, 24.94], [-1.58, 7.78, 26.36], [1.32, 4.35, 26.42], [-0.11, 11.69, 27.5], [2.92, 3.22, 27.92], [-3.91, 6.89, 28.56], [-2.26, 4.07, 6.85], [-0.21, 9.25, 8.19], [3.32, 5.51, 8.56], [-4.51, 4.6, 9.74], [4.55, 7.3, 9.63], [2.98, 8.87, 11.07], [0.0, 5.97, 11.14], [1.34, 7.43, 12.5], [-1.34, 4.46, 12.5], [2.97, 5.94, 13.88], [0.0, 8.92, 13.88], [-1.49, 1.63, 15.27], [1.49, 10.26, 15.27], [0.0, 5.94, 16.65], [-2.97, 2.97, 16.65], [-1.63, 4.46, 18.04], [1.63, 7.43, 18.04], [0.0, 8.92, 19.42], [2.97, 5.94, 19.42], [-4.46, 4.61, 20.8], [4.46, 7.28, 20.8], [-2.97, 2.97, 22.19], [0.0, 5.94, 22.19], [1.36, 7.41, 23.53], [-1.36, 4.49, 23.59], [2.87, 5.85, 24.95], [0.05, 8.88, 24.94], [-1.53, 1.55, 26.23], [1.6, 10.21, 26.29], [-0.35, 5.91, 27.71], [-2.63, 3.13, 27.73], [1.38, 7.72, 28.71], [-1.08, 10.31, 43.42], [3.26, 6.35, 43.55], [0.5, 4.36, 43.05], [2.76, 4.36, 41.96], [-0.85, 10.31, 40.95], [2.35, 6.34, 40.4], [0.67, 4.36, 40.24], [0.32, 6.35, 38.58], [4.55, 6.34, 38.46], [1.83, 4.36, 37.82], [4.12, 4.34, 36.86], [0.46, 6.31, 35.9], [3.68, 6.31, 35.25], [1.98, 4.33, 35.14], [1.63, 6.28, 33.44], [-0.08, 4.3, 33.34], [3.24, 4.3, 32.78], [-0.45, 10.32, 31.76], [1.81, 6.03, 30.73], [4.92, 6.34, 30.15], [3.46, 4.2, 30.06], [-1.08, 2.38, 43.42], [-2.69, 4.37, 43.55], [0.5, 8.33, 43.05], [2.76, 8.33, 41.96], [-0.85, 2.38, 40.95], [-3.59, 4.36, 40.4], [0.67, 8.33, 40.24], [0.32, 10.31, 38.58], [-1.39, 4.36, 38.46], [1.83, 8.32, 37.82], [-1.83, 2.36, 36.86], [0.46, 10.28, 35.9], [-2.26, 4.33, 35.25], [1.98, 8.29, 35.14], [-4.32, 4.35, 33.51], [-0.04, 8.29, 33.33], [3.09, 8.28, 32.71], [-0.58, 2.37, 31.69], [-4.11, 4.44, 30.83], [-0.98, 4.28, 30.05], [3.18, 8.31, 30.1], [-1.08, 6.34, 43.42], [-2.69, 8.33, 43.55], [-5.44, 6.35, 43.05], [-3.19, 6.34, 41.96], [-0.85, 6.35, 40.95], [2.35, 2.38, 40.4], [-5.27, 6.35, 40.24], [0.32, 2.38, 38.58], [-1.39, 8.33, 38.46], [-4.12, 6.34, 37.82], [-1.83, 6.33, 36.86], [0.46, 2.35, 35.9], [-2.26, 8.29, 35.25], [-3.97, 6.31, 35.14], [1.63, 2.36, 33.47], [-0.07, 0.41, 33.31], [-2.77, 6.33, 32.8], [-0.48, 6.27, 31.79], [1.73, 2.45, 30.8], [-0.8, 8.31, 30.22], [-2.49, 6.35, 30.25]], "relaxed_positions_A": [[3.68, 4.07, 6.85], [-0.21, 3.31, 8.19], [-2.63, 5.51, 8.56], [1.44, 4.6, 9.74], [-1.4, 7.3, 9.63], [-2.97, 8.87, 11.07], [0.0, 0.03, 11.14], [1.34, 1.49, 12.5], [-1.34, 10.4, 12.5], [-2.97, 5.94, 13.88], [0.0, 2.97, 13.88], [-1.49, 7.58, 15.27], [1.49, 4.31, 15.27], [0.0, 0.0, 16.65], [2.97, 2.97, 16.65], [4.31, 4.46, 18.04], [-4.31, 7.43, 18.04], [0.0, 2.97, 19.42], [-2.97, 5.94, 19.42], [1.49, 4.61, 20.8], [-1.49, 7.28, 20.8], [2.97, 2.97, 22.19], [0.0, 0.0, 22.19], [1.35, 1.49, 23.55], [-1.3, 10.38, 23.6], [-2.97, 6.0, 24.99], [0.01, 2.95, 24.94], [-1.59, 7.75, 26.38], [1.36, 4.36, 26.4], [-0.11, 11.74, 27.52], [2.94, 3.23, 27.93], [-3.92, 6.93, 28.61], [-2.26, 4.07, 6.85], [-0.21, 9.25, 8.19], [3.32, 5.51, 8.56], [-4.51, 4.6, 9.74], [4.55, 7.3, 9.63], [2.98, 8.87, 11.07], [0.0, 5.97, 11.14], [1.34, 7.43, 12.5], [-1.34, 4.46, 12.5], [2.97, 5.94, 13.88], [0.0, 8.92, 13.88], [-1.49, 1.63, 15.27], [1.49, 10.26, 15.27], [0.0, 5.94, 16.65], [-2.97, 2.97, 16.65], [-1.63, 4.46, 18.04], [1.63, 7.43, 18.04], [0.0, 8.92, 19.42], [2.97, 5.94, 19.42], [-4.46, 4.61, 20.8], [4.46, 7.28, 20.8], [-2.97, 2.97, 22.19], [0.0, 5.94, 22.19], [1.36, 7.41, 23.54], [-1.35, 4.47, 23.6], [2.89, 5.86, 24.92], [0.06, 8.87, 24.97], [-1.53, 1.56, 26.22], [1.59, 10.2, 26.37], [-0.35, 5.87, 27.69], [-2.59, 3.12, 27.77], [1.38, 7.68, 28.74], [-1.1, 10.31, 43.47], [3.24, 6.35, 43.6], [0.48, 4.36, 43.1], [2.74, 4.36, 42.01], [-0.87, 10.31, 41.0], [2.33, 6.34, 40.45], [0.66, 4.36, 40.29], [0.3, 6.35, 38.63], [4.54, 6.34, 38.51], [1.81, 4.36, 37.87], [4.1, 4.34, 36.91], [0.44, 6.31, 35.95], [3.67, 6.31, 35.3], [1.96, 4.33, 35.19], [1.59, 6.27, 33.48], [-0.13, 4.3, 33.37], [3.22, 4.32, 32.8], [-0.45, 10.31, 31.81], [1.8, 6.04, 30.77], [4.95, 6.33, 30.2], [3.47, 4.22, 30.06], [-1.1, 2.38, 43.47], [-2.71, 4.37, 43.6], [0.48, 8.33, 43.1], [2.74, 8.33, 42.01], [-0.87, 2.38, 41.0], [-3.61, 4.36, 40.45], [0.66, 8.33, 40.29], [0.3, 10.31, 38.63], [-1.41, 4.36, 38.51], [1.81, 8.32, 37.87], [-1.85, 2.36, 36.91], [0.44, 10.28, 35.95], [-2.28, 4.33, 35.3], [1.96, 8.29, 35.19], [-4.34, 4.34, 33.55], [-0.06, 8.29, 33.37], [3.08, 8.27, 32.75], [-0.6, 2.37, 31.75], [-4.11, 4.44, 30.87], [-0.96, 4.31, 30.1], [3.2, 8.32, 30.11], [-1.1, 6.34, 43.47], [-2.71, 8.33, 43.6], [-5.46, 6.34, 43.1], [-3.2, 6.34, 42.01], [-0.87, 6.35, 41.0], [2.33, 2.38, 40.45], [-5.29, 6.35, 40.29], [0.3, 2.38, 38.63], [-1.41, 8.33, 38.51], [-4.14, 6.34, 37.87], [-1.85, 6.32, 36.91], [0.44, 2.35, 35.95], [-2.28, 8.29, 35.3], [-3.99, 6.31, 35.19], [1.6, 2.38, 33.51], [-0.09, 0.41, 33.34], [-2.79, 6.34, 32.84], [-0.49, 6.29, 31.85], [1.72, 2.47, 30.84], [-0.79, 8.31, 30.25], [-2.5, 6.37, 30.3]], "largest_force_eV_per_A": 0.013}, "notes_on_the_results": {"warnings": ["MgGeAs₂'s bare levels, and so the dipole, are those of its partly filled plane, and may be far from a real surface's. So may the line-up, where the crystals hardly bond.", "Alone, the slab of MgGeAs₂ has rearranged, moving an atom of As by 2.2 Å. Its bare levels are that slab's, and the work is measured against it."]}, "run_times": ["structure search with the learned potential PET-MAD and D3 (127 atoms): 228 s on 16 vCPUs (AMD EPYC).", "r²SCAN+rVV10 potentials and edges of a bulk crystal in our DFT code (8 atoms): 6 s on 16 vCPUs (AMD EPYC).", "HSE06 band edges of a bulk crystal in our DFT code (8 atoms): 21 s on 16 vCPUs (AMD EPYC).", "r²SCAN+rVV10 relaxation of a slab in our DFT code, 3 runs (63 to 127 atoms): 84 to 514 s each on 16 vCPUs (Intel Xeon).", "r²SCAN+rVV10 single point of a slab in our DFT code, 3 runs (63 to 127 atoms): 85 to 626 s each on 16 vCPUs (Intel Xeon)."]}